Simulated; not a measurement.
{"property": "local vibrational modes of a defect", "host": "silicon", "formula": "Si", "defect": "B on a site of Si paired with an interstitial Fe", "symbol": "B_Si–Fe_i", "charge": "+1", "space_group_of_the_host": "Fd-3m", "series": ["Local modes of B on a site of Si paired with another defect, in silicon", "Local modes of B_Si–Fe_i in silicon, by charge", "Local modes of B_Si–Fe_i(+1) across hosts"], "method": "Every value is calculated by DFT, and not measured, in the plane-wave PAW program VASP 6.6.1, and is in the meta-GGA r²SCAN unless it's under another method's name. The cell has 216 sites, on the lattice of r²SCAN in our DFT code, with one mean-value k-point, a cutoff of 500 eV and the PAW files B_GW, Fe_pv and Si. Its charge has a uniform background, and its forces no correction for that. Each run began with a rough one in PBEsol, from neutral atoms, whose mismatch in charge can set off a BRMIX warning there. The form and spin that it starts from were the lowest at this charge in HSE06, in a search of many sites, shapes and spins in our DFT code, on an earlier build, in which this charge is stable for some Fermi levels. That leaves out states whose carrier spreads into the host's bands. Such a search misses a lower form in about 4% of cases. r²SCAN relaxed that start, and moved the light atom (B#1) by ±0.02 Å along three axes. The other force constants began as the perfect supercell's in r²SCAN, with guessed springs for new bonds. Those that a local mode needs were then calculated, by further moves along it, until at least 95% of it lay along calculated moves. That analysis is by our own code. To compare methods, r²SCAN, the screened hybrid HSE06 and the GGAs PBEsol and RPBE were each set to relax the defect in a cell of 64 sites with one k-point, and to move it there along the highest of those modes, up to three (only the highest of a degenerate set), allowing for a small change in their shape. All keep that one lattice. Each method's own would change its values. There is no dispersion term, spin–orbit coupling, temperature or zero-point expansion of the lattice.", "lab_check": "For modes of heavier atoms, r²SCAN passed a check against 45 measured lines in semiconductors, with none in an oxide. It found no mode for one. Its harmonic values of the rest were 2.0% off on average and 9% at worst, and its changes between defects in one host were 8% off, with the right sign in 269 of the 270 that were over 3%. HSE06 was about 2% off, and PBEsol and RPBE 3 to 4% too low. Over both H and heavier atoms, 45 isotope shifts were 4.6% off. Most of the measured lines were read in abstracts, reviews and tables, and no mode in a gap of the host's bands was among them.", "known_error": "In four defects in silicon, a 2×2×2 k-mesh changed the local modes in this cell by at most 1.3%. But it changed the two of H beside Pt by 6% and 25%, and H beside Ag didn't converge on it, so a defect with a deep level and a soft bond can be much further off. Harder PAW files at 950 eV changed 115 defects' modes by 0.5% on average and 7% at most. Moving every atom changed three defects' by at most 0.2%. A mode near a band's edge can count as local in one cell and not in another, and one can be missed if it's weakly localised, above all in a gap, or if it lies mostly on a displaced neighbour. Under 1,000 cm⁻¹ HSE06's values, which come from its forces, are now and then rough. ", "definitions": "A local mode here lies outside the perfect crystal's phonon bands (over 1% above their top, or in a gap and 2.5% clear of them), and has at least 30% of its kinetic energy on the light atoms and their neighbours. The defect's other atoms may have modes of their own, which are given apart, and only where they were calculated and lie over 2% above the bands. The point group is that of the atoms within about 3 Å of the defect, to 0.05 Å. Modes that it makes degenerate are given as one, at their mean, since the cell's shape and its k-points can split them, and can lower the point group too. Wavenumbers are harmonic unless they're called anharmonic, and are for each element's commonest isotope. Whether a mode shows in infrared absorption or Raman scattering isn't calculated. A light atom's force constants and own wavenumbers are with every other atom held, along its three principal axes, and aren't lines of a spectrum. Its quartiles are those of the wavenumbers among which its kinetic energy along that axis is shared once all atoms move. Inside the host's bands these are rough, since they rest mostly on the perfect crystal's force constants, and are no sharp lines. A small v is a vacancy.", "notes": ["In the search this charge was stable over less than 0.15 eV of Fermi levels in HSE06 and not stable in r²SCAN, so it may not occur in equilibrium."], "structure_in_r²SCAN": {"shape": "One Fe lies between the sites, with 1 B at 2.18 Å and 9 Si at 2.40 to 2.86 Å. One B lies on a 4-fold site of Si, with 4 Si at 2.10 to 2.15 Å and 1 Fe at 2.18 Å. Those two atoms are 2.18 Å apart.", "point_group": "Cs, but within 0.15 Å of C3v", "atoms_Å": {"B#1": "0.000 0.000 0.000", "Si#2": "-1.187 1.222 -1.222", "Si#3": "-1.286 -1.190 1.190", "Si#4": "1.227 -1.190 -1.308", "Si#5": "1.229 1.307 1.191", "Fe#6": "1.341 -1.213 1.214"}, "largest_force_left_eV/Å": 0.008}, "electrons_in_r²SCAN": {"net_spin_μB": 4, "moments_in_the_atoms'_spheres_μB": {"Fe#6": 2.7}, "least_gap_within_one_spin_at_the_k_point_eV": 0.26, "energies_of_other_net_spins_above_it_unrelaxed_with_64_sites_and_one_k_point_eV": {"2 μB": 0.31, "6 μB": 1.3}}, "top_of_the_host's_phonon_bands_in_r²SCAN": "519 cm⁻¹, from the force constants of a perfect cell of 216 sites.", "local_modes": [{"r²SCAN_wavenumber_cm⁻¹": 617, "degeneracy": 1, "lies": "19% above the host's phonon bands", "shares_of_its_kinetic_energy": {"B#1": 0.85, "Si#2": 0.09}, "moves_for_a_longest_of_1": {"B#1": "0.51 -0.60 0.61", "Si#2": "-0.11 0.12 -0.12", "Si#3": "0.04 0.06 -0.06", "Si#4": "-0.04 0.04 0.01", "Si#5": "-0.04 -0.01 -0.04", "Fe#6": "-0.03 0.03 -0.03"}, "changes_of_bonds_with_those_moves": {"B#1–Si#2": 1.2, "B#1–Si#3": -0.46, "B#1–Si#4": -0.31, "B#1–Si#5": -0.31, "B#1–Fe#6": -1.04}, "direction_of_B#1's_move": "4° from a ⟨111⟩ direction", "isotopes_in_r²SCAN": [{"change": "¹⁰B in place of ¹¹B at B#1", "wavenumber_cm⁻¹": 643, "shift_cm⁻¹": 25.8}, {"change": "³⁰Si in place of ²⁸Si at Si#2", "wavenumber_cm⁻¹": 616, "shift_cm⁻¹": -1.7}], "by_method_with_64_sites_and_one_k_point_cm⁻¹": {"r²SCAN": 624, "HSE06": 646, "PBEsol": 627, "RPBE": 628}, "methods'_range_as_%_of_their_mean": 3.5}, {"r²SCAN_wavenumber_cm⁻¹": 545, "degeneracy": 1, "lies": "5% above the host's phonon bands", "shares_of_its_kinetic_energy": {"B#1": 0.69, "Si#3": 0.15, "Si#5": 0.04, "Si#4": 0.04}, "moves_for_a_longest_of_1": {"B#1": "0.87 0.35 -0.35", "Si#2": "-0.07 -0.01 0.01", "Si#3": "-0.24 -0.11 0.11", "Si#4": "-0.10 -0.01 0.12", "Si#5": "-0.10 -0.12 0.01"}, "changes_of_bonds_with_those_moves": {"B#1–Si#2": 0.11, "B#1–Si#3": 1.19, "B#1–Si#4": -0.64, "B#1–Si#5": -0.64, "B#1–Fe#6": -0.16}, "direction_of_B#1's_move": "25° from a ⟨111⟩ direction", "isotopes_in_r²SCAN": [{"change": "¹⁰B in place of ¹¹B at B#1", "wavenumber_cm⁻¹": 564, "shift_cm⁻¹": 19.1}, {"change": "³⁰Si in place of ²⁸Si at Si#3", "wavenumber_cm⁻¹": 543, "shift_cm⁻¹": -2.6}], "by_method_with_64_sites_and_one_k_point_cm⁻¹": {"r²SCAN": 538, "HSE06": 543, "PBEsol": 553, "RPBE": 542}, "methods'_range_as_%_of_their_mean": 2.8}], "light_atoms_in_r²SCAN": [{"atom": "B#1", "neighbours_Å": {"Si#2": 2.096, "Si#3": 2.118, "Si#4": 2.153, "Si#5": 2.153, "Fe#6": 2.178}, "principal_axes": [{"axis": "-0.53 0.59 -0.60", "force_constant_eV/Å²": 13.6, "own_wavenumber_cm⁻¹": 581, "quartiles_cm⁻¹": [620, 620, 620]}, {"axis": "0.84 0.37 -0.38", "force_constant_eV/Å²": 9.83, "own_wavenumber_cm⁻¹": 493, "quartiles_cm⁻¹": [440, 550, 550]}, {"axis": "0.00 0.71 0.70", "force_constant_eV/Å²": 8.73, "own_wavenumber_cm⁻¹": 464, "quartiles_cm⁻¹": [420, 520, 520]}]}], "bonds_by_method_with_64_sites_and_one_k_point_Å": {"mean from B#1 to Si#2, Si#3, Si#4 and Si#5": {"r²SCAN": 2.141, "HSE06": 2.148, "PBEsol": 2.112, "RPBE": 2.126}}, "host_crystal": {"primitive_cell_Å": ["0.0000 2.7221 -2.7221", "-2.7221 -2.7221 0.0000", "0.0000 2.7221 2.7221"], "supercell_matrices": {"216 sites": [[-3, -6, -3], [-3, 0, 3], [-3, 0, -3]], "64 sites": [[-2, -4, -2], [-2, 0, 2], [-2, 0, -2]]}}, "run_times": ["r²SCAN relaxation, force constants and local modes, in VASP, in the main cell (217 atoms): 29,537 s on 32 vCPUs (AMD EPYC).", "r²SCAN relaxation and displacements, in VASP, in the small cell (65 atoms): 708 s on 16 vCPUs (AMD EPYC).", "HSE06 relaxation and displacements, in VASP, in the small cell (65 atoms): 2,595 s on 32 vCPUs (AMD EPYC).", "PBEsol relaxation and displacements, in VASP, in the small cell (65 atoms): 320 s on 16 vCPUs (AMD EPYC).", "RPBE relaxation and displacements, in VASP, in the small cell (65 atoms): 344 s on 16 vCPUs (AMD EPYC).", "r²SCAN single point at another spin, in VASP, in the small cell, 2 runs (65 atoms): 109 to 124 s each on 16 vCPUs (AMD EPYC, Intel Xeon)."]}